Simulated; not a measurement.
{"material": "Pm-3m YZn(100) on P4₃2₁2 ZnP₂(001)", "family": "metals on semiconductors and insulators", "design": {"substrate": "ZnP2", "film": "YZn", "fit": 1}, "method": "One abrupt interface between two stoichiometric slabs in vacuum, at 0 K, with the film strained to the substrate. Indices are on the axes of each space group's standard setting. Each crystal was relaxed beforehand in r²SCAN+rVV10 in VASP. The learned potential PET-MAD ranked its faces and endings, and with D3 chose the arrangement, and but for magnetic metals and some other magnets set the film's thinning and inner displacements and each slab's far face, which DFT holds as they are. r²SCAN+rVV10 in our DFT code (PAW, 480 eV, dipole correction) relaxed up to 6 Å on each side of the interface, and the same atoms of each slab alone, for up to three pairs of endings. The values are those of the pair with the highest work of separation less the cost of its two cuts, which is the potential's less what the bare slabs gain in DFT. Band edges are those of the unstrained bulk crystals in HSE06, plus any spin–orbit shift from r²SCAN in VASP, lined up by the atoms' potentials in each slab's middle, and followed to the interface along any field there.", "check_against_measurements": {"summary": "The barriers were compared with published measurements on 249 pairs, whatever face was measured and with a pair's two barriers related by its measured gap, and were 0.45 eV off for electrons and 0.53 for holes (root mean square), with the largest misses on wide gaps. Their differences between two substrates under one metal beat predicting none, though for electrons only narrowly without the gaps of over 5 eV, but those between two metals on one substrate didn't: they were 0.44 eV off against 0.38, though 70% of those measured at 0.2 eV or more had the right sign. The works were compared with those of 62 pairs, mostly from liquid drops on ceramics or glass and then raised by 28% (the median by which the solid metals' calculated surface energies exceed their liquids' measured surface tensions), and were 0.76 J/m² too high on average, most of all on nitrides, SiC and diamond, and their differences were worse than predicting none (1.04 against 0.54 J/m²). The dipole is unchecked. Where two metals' barriers were calculated to differ by 0.65 eV or more, the measured difference was typically a third of that, so a ranking of metals is the calculation's, and may not hold in real contacts. The 25 electron barriers that were calculated at 0.6 eV or less, with 1.5 eV or more for holes, were 0.5 eV too low on average. About a fifth of the library was added after this comparison: most of its magnets, ordered alloys and semimetals, every crystal of over 24 atoms, and those with Pr, Nd or a noble gas. Eleven electron barriers with those metals, seven of them Cr's, were then 0.77 eV off, or 0.43 without Cr on BN, which was 2.2 eV too low. Three more were stopped unfinished.", "properties": {"electron barrier": {"bar": "missed, with an error in a change of substrate of 0.63 eV, against a bar of 0.40 and 1.31 for predicting no change", "least_change_taken_as_resolved": "0.65 eV"}, "hole barrier": {"bar": "missed, with an error in a change of substrate of 0.80 eV, against a bar of 0.40 and 1.71 for predicting no change", "least_change_taken_as_resolved": "0.8 eV"}}, "failed": {"a barrier's change between two metals on one substrate": "an error of 0.44 eV, against a bar of 0.40 and 0.38 for predicting no change", "work of separation": "an error in a change of 1.04 J/m², against a bar of 0.45 and 0.54 for predicting no change"}}, "known_limit": "Against measurements of liquid metals on crystals with a gap, this method's works of separation did worse than predicting no change. They are those of ideal, clean faces, and can be many times the measured ones, above all on diamond, SiC and nitrides.", "warnings": ["Nothing tests how far the two crystals would react in time, or whether this interface could be grown. Other faces, endings or oxygen contents can give very different values."], "substrate": {"formula": "ZnP2", "space_group": "P4_32_12", "lattice_lengths_A": [5.037, 5.037, 18.366], "face": "(001)", "cells_in_the_ending": 1, "outer_planes_before_relaxing": "ZnP, P₂ at 1.4 Å, ZnP at 2.7 Å", "on_the_relaxed_bare_face": "each element's outermost atom lies at a depth of 0.0 Å for P and 0.4 Å for Zn", "hse06_gap_eV": 2.12, "r2scan_rvv10_gap_without_spin_orbit_coupling_eV": 1.59, "spin_orbit_coupling_included": true, "bare_ionisation_energy_eV": 5.39, "bare_electron_affinity_eV": 3.26}, "film": {"formula": "YZn", "space_group": "Pm-3m", "lattice_lengths_A": [3.553, 3.553, 3.553], "face": "(100)", "cells_in_the_ending": 1, "outer_planes_before_relaxing": "Y, Zn at 1.8 Å", "on_the_relaxed_bare_face": "each element's outermost atom lies at a depth of 0.0 Å for Y and 1.6 Å for Zn", "note": "The lattice lengths are the unstrained crystal's, and the bare levels the strained film's.", "bare_work_function_eV": 3.17}, "fit": "2 cells of YZn(100) on 1 of ZnP₂(001), with [01-1] along [100], in 25.4 Å² and 40 atoms; the film is strained by +0.2% and +0.2% in the plane and −0.2% along its normal", "values": {"electron_barrier_eV": 0.49, "hole_barrier_eV": 1.63, "work_of_separation_J_per_m2": 2.08, "shortest_distance_across_A": 2.82, "interface_dipole_eV": -0.59}, "standard_errors": {}, "definitions": {"electron_barrier_eV": "The substrate's conduction edge less the Fermi level.", "hole_barrier_eV": "The Fermi level less the substrate's valence edge.", "work_of_separation_J_per_m2": "The energy to part the interface into two relaxed slabs, with the film still strained.", "shortest_distance_across_A": "The shortest distance between an atom of the substrate and one of the film.", "interface_dipole_eV": "How far joining raises the film's levels against the substrate's, from where a common vacuum level puts them."}, "search": ["the learned potential PET-MAD, with D3's dispersion, relaxed 32 placings of 2 pairs of endings, and has a work of separation of 2.33 J/m² for this one", "ZnP₂ ends, before relaxing and in one cell of its face, in ZnP, P₂ at 1.4 Å, ZnP at 2.7 Å", "YZn ends, before relaxing and in one cell of its face, in Y, Zn at 1.8 Å"], "other_endings": ["in the same DFT with YZn ending in Zn, Y at 1.8 Å, which ranks 0.67 J/m² behind: electron barrier 0.65 eV, hole barrier 1.47 eV, dipole +0.42 eV and work of separation 1.40 J/m², with a bare work function of 4.34 eV for YZn and Zn–Zn nearest across (its joined cell's furthest atom, of Zn, moved 0.40 Å)"], "bonding": "shortest distance across 2.82 Å (Y–P, the film's atom first); contacts within 1.17 times their covalent radii and 0.7 Å of both atoms' shortest: Y–P 27.6 per nm² at 2.82–3.47 Å, Y–Zn 15.8 per nm² at 2.84–3.03 Å", "structure": {"cell_A": [[5.037, 0.0, 0.0], [0.0, 5.037, 0.0], [0.0, 0.0, 43.2]], "symbols": "Zn P P P P Zn Zn P P P P Zn Zn P P P P Zn Zn P P P P Zn Zn Y Zn Y Zn Y Zn Y Zn Y Zn Y Zn Y Zn Y", "substrate_atoms": 24, "positions_from_the_learned_potential_A": [[2.03, 4.4, 6.92], [3.63, 1.01, 6.51], [2.63, 2.39, 7.86], [0.03, 0.04, 7.9], [0.97, 1.59, 9.1], [4.34, 3.27, 9.25], [1.74, 0.68, 11.1], [3.43, 4.04, 11.26], [5.0, 4.94, 12.45], [2.56, 2.42, 12.48], [4.12, 1.52, 13.68], [0.77, 3.2, 13.83], [3.2, 0.77, 15.69], [1.52, 4.12, 15.85], [2.42, 2.56, 17.04], [4.94, 5.0, 17.08], [4.06, 3.42, 18.27], [0.68, 1.74, 18.38], [3.3, 4.35, 20.26], [1.61, 0.99, 20.39], [0.1, 5.03, 21.61], [2.49, 2.58, 21.65], [1.02, 3.55, 23.0], [3.67, 1.11, 23.04], [3.61, 1.02, 36.69], [3.6, 3.54, 35.1], [3.61, 1.03, 33.31], [3.61, 3.55, 31.55], [3.61, 1.03, 29.78], [3.6, 3.55, 28.04], [3.63, 1.05, 26.25], [3.54, 3.55, 24.54], [1.09, 3.54, 36.69], [1.09, 1.02, 35.1], [1.09, 3.55, 33.31], [1.09, 1.03, 31.55], [1.09, 3.55, 29.78], [1.09, 1.02, 28.01], [1.06, 3.52, 26.38], [1.09, 0.98, 24.46]], "relaxed_positions_A": [[2.03, 4.4, 6.92], [3.63, 1.01, 6.51], [2.63, 2.39, 7.86], [0.03, 0.04, 7.9], [0.97, 1.59, 9.1], [4.34, 3.27, 9.25], [1.74, 0.68, 11.1], [3.43, 4.04, 11.26], [5.0, 4.94, 12.45], [2.56, 2.42, 12.48], [4.12, 1.52, 13.68], [0.77, 3.2, 13.83], [3.2, 0.77, 15.69], [1.52, 4.12, 15.85], [2.42, 2.56, 17.04], [4.94, 5.0, 17.08], [4.04, 3.42, 18.28], [0.68, 1.74, 18.4], [3.31, 4.31, 20.32], [1.65, 0.98, 20.38], [0.1, 5.06, 21.66], [2.43, 2.57, 21.68], [0.94, 3.57, 23.04], [3.68, 1.15, 23.04], [3.61, 1.04, 36.69], [3.61, 3.56, 35.1], [3.61, 1.05, 33.31], [3.61, 3.56, 31.55], [3.61, 1.05, 29.78], [3.6, 3.57, 28.07], [3.64, 1.06, 26.3], [3.55, 3.58, 24.58], [1.09, 3.56, 36.69], [1.09, 1.04, 35.1], [1.09, 3.57, 33.31], [1.09, 1.05, 31.55], [1.09, 3.56, 29.78], [1.1, 1.04, 28.02], [1.05, 3.55, 26.42], [1.1, 0.97, 24.46]], "largest_force_eV_per_A": 0.04}, "run_times": ["structure search with the learned potential PET-MAD and D3 (40 atoms): 96 s on 16 vCPUs (Intel Xeon).", "r²SCAN+rVV10 potentials and edges of a bulk crystal in our DFT code (24 atoms): 7 s on 16 vCPUs (AMD EPYC).", "HSE06 band edges of a bulk crystal in our DFT code (24 atoms): 18 s on 60 vCPUs (AMD EPYC).", "r²SCAN+rVV10 relaxation of a slab in our DFT code, 5 runs (16 to 40 atoms): 19 to 123 s each on 16 vCPUs (AMD EPYC).", "r²SCAN+rVV10 single point of a slab in our DFT code, 5 runs (16 to 40 atoms): 9 to 63 s each on 16 vCPUs (AMD EPYC)."]}